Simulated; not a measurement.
{"material": "amorphous Si₅₇Y₃₀Sc₁₃ oxynitride with 23% N", "family": "silicate, aluminate and oxynitride glasses", "design": {"Al": 0, "Mg": 0, "Sr": 0, "La": 0, "Y": 30, "Sc": 13, "Ta": 0, "Ti": 0, "nitrogen": 23}, "nominal_atomic_percent": {"Si": 21.92, "Y": 11.53, "Sc": 5.0, "O": 47.4, "N": 14.16}, "method": "One small cell of this glass, which a learned potential quenched from the melt. r²SCAN in the DFT code relaxed the atoms without spin, in a cell whose volume the potential had set, and HSE06 was run on the result. A gap lies between a cell's highest filled and lowest empty levels at Γ, so tail and defect states count. The formation energy is from the elements' crystals and O₂ and N₂ molecules, with no correction. The quench is many orders of magnitude faster than any real melt's, and the glass has no hydrogen or pores, so a deposited film may be denser or lighter. This composition may crystallise, unmix or lose nitrogen when it is really melted.", "check_against_measurements": "None of these values has been checked against measurements.", "atoms_in_the_cell": {"N": 11, "O": 37, "Sc": 4, "Si": 17, "Y": 9}, "shows_crystalline_order": false, "formation_energy_ev_per_atom": -2.802, "r2scan_gap_ev": 3.494, "hse06_gap_ev": 4.492, "relaxation": {"converged": true, "steps": 11, "energy_change_ev": -0.196, "largest_force_left_ev_per_angstrom": 0.045}, "structure_from_the_learned_potential": {"cubic_cell_side_angstrom": 10.051, "positions_angstrom": {"N": [[6.927, 4.58, 4.177], [1.532, 0.951, 4.34], [0.999, 8.753, 1.667], [9.037, 9.809, 4.757], [2.927, 5.849, 7.352], [0.122, 9.634, 9.191], [4.073, 3.3, 8.388], [8.894, 7.435, 0.36], [7.648, 6.198, 6.475], [3.433, 2.216, 2.623], [0.387, 0.56, 6.979]], "O": [[6.817, 5.703, 1.0], [0.53, 6.999, 6.626], [2.965, 6.816, 1.246], [8.625, 0.007, 1.183], [9.796, 2.754, 9.81], [6.013, 8.868, 1.889], [6.928, 8.467, 4.482], [5.88, 8.555, 9.279], [7.235, 3.473, 6.728], [1.817, 3.866, 3.97], [3.647, 9.374, 0.655], [2.483, 1.15, 8.647], [5.158, 4.921, 6.374], [1.149, 6.54, 9.244], [8.257, 8.829, 7.221], [3.11, 8.634, 3.114], [2.245, 8.565, 7.878], [0.561, 2.602, 2.272], [4.665, 6.377, 3.458], [6.561, 0.366, 6.197], [6.819, 3.331, 9.586], [2.239, 3.636, 0.555], [5.784, 1.334, 3.801], [2.241, 6.55, 4.328], [9.257, 6.772, 4.248], [4.898, 3.945, 1.22], [5.366, 5.493, 8.958], [9.853, 4.796, 5.764], [4.042, 8.418, 5.357], [7.685, 2.501, 2.297], [8.109, 1.259, 8.345], [1.675, 3.21, 6.97], [0.116, 5.002, 1.198], [5.59, 0.971, 0.213], [3.88, 1.558, 6.456], [8.996, 5.247, 8.829], [9.385, 2.38, 5.269]], "Sc": [[8.013, 1.875, 0.361], [5.869, 3.096, 3.048], [3.777, 2.177, 0.528], [1.847, 4.948, 5.735]], "Si": [[9.094, 0.022, 7.948], [0.11, 0.961, 5.302], [1.475, 9.961, 8.197], [2.946, 2.362, 7.533], [4.287, 4.915, 7.785], [9.715, 8.898, 0.633], [7.622, 9.319, 5.697], [5.33, 9.377, 0.483], [9.203, 6.322, 5.842], [1.772, 6.984, 7.816], [2.638, 8.361, 1.496], [3.649, 7.421, 4.187], [6.748, 4.831, 5.889], [9.801, 6.088, 9.971], [1.903, 2.299, 3.335], [6.016, 4.588, 0.174], [0.677, 3.464, 0.847]], "Y": [[7.392, 0.172, 3.018], [6.813, 6.744, 3.042], [9.327, 3.362, 7.532], [9.081, 3.828, 3.715], [7.254, 7.003, 8.74], [0.707, 8.422, 3.869], [3.974, 0.439, 4.575], [3.089, 5.004, 2.274], [5.994, 1.91, 7.623]]}}, "structure_relaxed_by_dft": {"cubic_cell_side_angstrom": 10.051, "positions_angstrom": {"N": [[6.979, 4.62, 4.194], [1.496, 0.88, 4.36], [1.025, 8.818, 1.661], [9.009, 9.798, 4.765], [2.901, 5.848, 7.322], [0.092, 9.614, 9.182], [4.085, 3.32, 8.324], [8.915, 7.428, 0.421], [7.677, 6.235, 6.498], [3.373, 1.957, 2.604], [0.337, 0.585, 6.98]], "O": [[6.788, 5.656, 1.004], [0.541, 7.02, 6.598], [2.993, 6.896, 1.169], [8.613, 0.022, 1.204], [9.754, 2.731, 9.819], [6.018, 8.813, 1.962], [6.903, 8.441, 4.485], [5.95, 8.603, 9.341], [7.277, 3.52, 6.727], [1.881, 3.782, 3.964], [3.701, 9.45, 0.672], [2.457, 1.16, 8.618], [5.184, 4.964, 6.365], [1.14, 6.593, 9.229], [8.223, 8.841, 7.233], [3.133, 8.626, 3.107], [2.235, 8.598, 7.853], [0.528, 2.567, 2.288], [4.658, 6.347, 3.42], [6.518, 0.348, 6.149], [6.771, 3.324, 9.573], [2.235, 3.542, 0.574], [5.791, 1.432, 3.823], [2.253, 6.501, 4.238], [9.289, 6.791, 4.246], [4.868, 3.926, 1.253], [5.342, 5.512, 8.966], [9.86, 4.799, 5.759], [4.021, 8.344, 5.363], [7.715, 2.535, 2.291], [8.065, 1.258, 8.343], [1.661, 3.205, 6.95], [0.19, 4.983, 1.188], [5.711, 0.977, 0.431], [3.853, 1.578, 6.42], [9.006, 5.255, 8.849], [9.363, 2.381, 5.245]], "Sc": [[7.916, 1.853, 0.356], [5.954, 3.164, 3.043], [3.763, 2.061, 0.656], [1.85, 4.921, 5.704]], "Si": [[9.065, 0.027, 7.951], [0.074, 0.952, 5.304], [1.434, 9.979, 8.179], [2.941, 2.373, 7.522], [4.283, 4.94, 7.77], [9.707, 8.928, 0.65], [7.597, 9.292, 5.692], [5.394, 9.386, 0.558], [9.223, 6.336, 5.836], [1.772, 7.009, 7.797], [2.666, 8.435, 1.492], [3.653, 7.39, 4.163], [6.782, 4.885, 5.9], [9.824, 6.09, 9.977], [1.883, 2.201, 3.329], [5.959, 4.567, 0.166], [0.666, 3.405, 0.855]], "Y": [[7.37, 0.216, 3.044], [6.8, 6.773, 2.991], [9.359, 3.344, 7.55], [9.116, 3.856, 3.724], [7.265, 7.001, 8.765], [0.756, 8.46, 3.874], [4.022, 0.39, 4.588], [3.018, 5.093, 2.187], [5.992, 1.953, 7.522]]}}, "run_times": ["a learned potential's quench at 7 K/ps in LAMMPS, 4 melts to a run, 4 runs (398 atoms): 3,213 to 4,668 s each on 4 vCPUs (AMD EPYC, Intel Xeon).", "a learned potential's quench of 6 small cells in LAMMPS (78 atoms): 238 s on 4 vCPUs (Intel Xeon).", "r²SCAN relaxation, 6 runs (78 atoms): 22 to 71 s each on 16 vCPUs (AMD EPYC, Intel Xeon).", "r²SCAN single point, 6 runs (78 atoms): 5 to 10 s each on 16 vCPUs (AMD EPYC, Intel Xeon).", "HSE06 single point, 6 runs (78 atoms): 12 to 39 s each on 16 vCPUs (AMD EPYC, Intel Xeon)."]}